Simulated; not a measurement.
{"series": "The Σ3 (22-1)/(001)[1-10] asymmetric tilt boundary in fluorite crystals", "what_changes": "the crystal", "about": "These values are gathered from the members' own records, and the series may have further members that aren't given here. A pair of members is compared in the methods that have both. The methods disagree on it if two put it in opposite orders, each by more than any stated margin, and it's otherwise too close to tell if one is within that margin. Signs are counted likewise. A percentage is null where the mean size is within the margin. Agreement between methods doesn't show that they're right.", "quantities": [{"quantity": "the boundary's energy, in J/m²", "methods_and_checks": ["DFT at 0 K in the DFT code, on the lowest form that a search with potentials found, but for any that was set aside. r²SCAN relaxed it, and PBEsol and RPBE are single points, scaled to their own bulk volumes. The boundary has the crystal's own composition. The parted faces keep the boundary's repeat, with no larger reconstruction, and may keep part of the boundary. A larger repeat or a further search may find a weaker cut. Our energies of conducting compounds' boundaries have no lab check, as we found no usable measurement."], "members": [{"member": "CoSi2", "note": "So one of another composition may be lower. Few or none of the search's random starts led straight to this form, so a lower one may well exist. On average its cut runs about 3 Å to one side of the boundary's plane, so one face may keep most or all of the boundary.", "r²SCAN": 0.881, "PBEsol": 0.806, "RPBE": 0.751}, {"member": "NiSi2", "r²SCAN": 0.653, "PBEsol": 0.62, "RPBE": 0.565}], "agreement": {"margin": 0.02, "all methods": {"on_each_member's_sign": {"agree": 2, "disagree": 0}, "on_each_pair's_order": {"agree": 1, "disagree": 0}}, "PBEsol against r²SCAN": {"on_each_member's_sign": {"agree": 2, "disagree": 0}, "on_each_pair's_order": {"agree": 1, "disagree": 0}, "mean_difference": -0.054, "mean_absolute_difference_as_percent_of_the_mean_size": 7.0, "mean_absolute_difference_in_changes_between_members_as_percent_of_their_mean_size": 18.4}, "RPBE against r²SCAN": {"on_each_member's_sign": {"agree": 2, "disagree": 0}, "on_each_pair's_order": {"agree": 1, "disagree": 0}, "mean_difference": -0.109, "mean_absolute_difference_as_percent_of_the_mean_size": 14.2, "mean_absolute_difference_in_changes_between_members_as_percent_of_their_mean_size": 18.4}}}, {"quantity": "the work of separation, in J/m²", "methods_and_checks": ["DFT at 0 K in the DFT code, on the lowest form that a search with potentials found, but for any that was set aside. r²SCAN relaxed it, and PBEsol and RPBE are single points, scaled to their own bulk volumes. The boundary has the crystal's own composition. The parted faces keep the boundary's repeat, with no larger reconstruction, and may keep part of the boundary. A larger repeat or a further search may find a weaker cut. Our energies of conducting compounds' boundaries have no lab check, as we found no usable measurement."], "members": [{"member": "CoSi2", "note": "So one of another composition may be lower. Few or none of the search's random starts led straight to this form, so a lower one may well exist. On average its cut runs about 3 Å to one side of the boundary's plane, so one face may keep most or all of the boundary.", "r²SCAN": 3.38, "PBEsol": 3.51, "RPBE": 2.63}, {"member": "NiSi2", "r²SCAN": 2.44, "PBEsol": 2.67, "RPBE": 1.87}], "agreement": {"margin": 0.04, "all methods": {"on_each_member's_sign": {"agree": 2, "disagree": 0}, "on_each_pair's_order": {"agree": 1, "disagree": 0}}, "PBEsol against r²SCAN": {"on_each_member's_sign": {"agree": 2, "disagree": 0}, "on_each_pair's_order": {"agree": 1, "disagree": 0}, "mean_difference": 0.18, "mean_absolute_difference_as_percent_of_the_mean_size": 6.2, "mean_absolute_difference_in_changes_between_members_as_percent_of_their_mean_size": 10.6}, "RPBE against r²SCAN": {"on_each_member's_sign": {"agree": 2, "disagree": 0}, "on_each_pair's_order": {"agree": 1, "disagree": 0}, "mean_difference": -0.66, "mean_absolute_difference_as_percent_of_the_mean_size": 22.7, "mean_absolute_difference_in_changes_between_members_as_percent_of_their_mean_size": 19.1}}}, {"quantity": "the excess volume, in Å³/Å²", "methods_and_checks": ["DFT at 0 K in the DFT code, on the lowest form that a search with potentials found, but for any that was set aside. r²SCAN relaxed it, and PBEsol and RPBE are single points, scaled to their own bulk volumes. The boundary has the crystal's own composition. The parted faces keep the boundary's repeat, with no larger reconstruction, and may keep part of the boundary. A larger repeat or a further search may find a weaker cut. Our energies of conducting compounds' boundaries have no lab check, as we found no usable measurement."], "members": [{"member": "CoSi2", "note": "So one of another composition may be lower. Few or none of the search's random starts led straight to this form, so a lower one may well exist. On average its cut runs about 3 Å to one side of the boundary's plane, so one face may keep most or all of the boundary.", "r²SCAN": 0.11}, {"member": "NiSi2", "r²SCAN": 0.25}]}]}